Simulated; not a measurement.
{"film": "amorphous In–Ga–Sn oxide (In:Ga:Sn = 4:1:1)", "defect": "an oxygen vacancy", "series": "Oxygen vacancies in amorphous In–Ga–Sn oxide (In:Ga:Sn = 4:1:1), from site to site", "method": "Plane-wave PAW DFT in our DFT code, at the one k-point (¼, ¼, ¼) and at the film's own fixed lattice. r²SCAN found the structures, with the middle of a smooth cutoff at 330 eV in the searches and then at 540 eV. HSE06, DD-PBE0 and HISS are single points at those structures, at 510 eV. DD-PBE0 has 1/ε∞ = 0.254 of exact exchange, by the film's calculated ε∞, and HISS is a double range-separated hybrid. An even number of electrons was relaxed without spin, and then tested for a lower magnetic state in r²SCAN, but in the hybrids only at saddles with a narrow gap. \"HSE06, relaxed\" is no single point, but has each structure converged again in HSE06. At each charge DFT relaxed starting structures about the site, and for a full shell that stayed there a learned potential proposed more. The lowest form at the site was taken, which needn't be the lowest in the cell. Where hops were searched, it then settled, step by step, into any lower minimum that it reaches with its electrons kept, either over less than 0.2 eV or, if that minimum is no hop away, by a way no higher than its lowest hop. Values are for the settled form unless they say otherwise. A vacancy lies at that O site of the perfect film which is left over when all O are matched to those by the least movement, so it can move while trapped electrons stay on some of the same metals. An ionised one often settles at another site, and its main level then includes that move. Annealing, which wasn't done, would let an ionised one find lower sites and the glass close up further about it, and so raise its levels. Where no other start held two electrons, some moved metals or an O by 1 to 3 Å to make room for them, and how fast such a form arises is unknown. A hop moves an O or H by over 1.5 Å to another site, or changes what an H is bonded to. It keeps any trapped electrons at every minimum and saddle on its way, and in r²SCAN has a barrier back of at least 0.15 eV. Its barrier is r²SCAN's highest saddle over the start, with no zero-point energy or correction for images. Where it has several, those within 0.1 eV of that one were tested too, and some lower ones, as where its prefactor is large. Its rate adds the waiting time over any of them that lengthens the wait by a quarter or more in some method. An untested one may still be the slowest. A rate is along that one way, and counts no time in any minimum but the start. A hop's end may fall further. A single hop may be undone, so these aren't the activation energies of diffusion. Climbing-image nudged elastic bands (NEBs) ran towards the likeliest neighbouring minima. A saddle was sought at each hump, and any that converged was relaxed down both sides, until saddles, or NEBs with no hump, joined the two ends, or a few rounds had run. The lowest hops found are given, with each sort of end in turn. Rates are from harmonic transition-state theory with quantum modes and no thermal expansion, times Skodje and Truhlar's tunnelling factor for a parabolic barrier. A prefactor is one saddle's rate divided by exp(−barrier/kT), so it includes the zero-point energy, which the barrier leaves out. Every method's rate has r²SCAN's prefactor, in which any other mode within 15 cm⁻¹ of zero counts as 15. The modes are the whole cell's, at the lower cutoff. Structures and charges are r²SCAN's. A metal counts as bonded to O and to H within 2.65 and 2.45 Å for In, 2.35 and 2.2 Å for Ga and 2.6 and 2.35 Å for Sn. A bond to O is broken or made if it passes that by 0.15 Å on both sides. Coordinates are in Å from the O, the vacant site, the H or the middle of two H.", "film's_making": "The film is modelled by 6 cubic and periodic cells of 155 atoms, with no surface and no hydrogen of their own. They're fully oxidised (In at +3, Ga at +3, Sn at +4), so no cation dopes them, and they have no carriers. A learned potential cooled each from a melt, at 30 K/ps from 1,900 to 700 K, at no pressure. Its cations began mixed at random, and cells so small can't show whether they would separate. r²SCAN relaxed the cells to zero pressure, though a cube keeps a shear stress, mostly of 1 to 2 GPa, and aged them: it put a vacancy (neutral, and +2) or a proton at each O, or a hydride beside each metal atom, relaxed, undid that and relaxed again, and kept forms that were over 0.04 eV lower with no O–O or metal–metal bond. A wider search can still find lower ones. A sputtered or ALD film isn't made so, and its structure may differ.", "known_errors": "A random sample of defects was repeated, across some tens of amorphous oxides of In or Sn with various other cations. At the same structures, 55 r²SCAN barriers differed in VASP by 0.04 eV (root mean square; 5% of their mean). Against the RPA at the same structures, 227 barriers differed by 14% of their mean in r²SCAN, 8% in HSE06, 7% in DD-PBE0 and 18% in HISS (root mean squares). On average r²SCAN's were 7% lower, and HISS's 7% higher. The following tests are of the same methods in amorphous In–Ga–Zn oxides, and not in this film. At 34 sites r²SCAN's search was repeated with twice the effort and another seed. Of their 50 lowest barriers, 37 stayed within 0.05 eV. The rest moved by a median of 24%, and three several-fold, mostly as the defect began in another form. At the full cutoff and with opposite finite differences, 12 hops' r²SCAN prefactors moved by 0.08 of a decade (root mean square; 20%), but the harmonic approximation itself wasn't tested. Converged again in cells eight times as large, in r²SCAN at the lower cutoff, 61 barriers moved by 0.10 eV (root mean square; 12% of their mean), and most where the defect rearranges the film widely. Nine more had saddles whose filled level lay over r²SCAN's conduction edge or within 0.3 eV of it, and at least four of those ionised. Even with their electrons kept at the defect, the nine fell by 25% on average (17% in HSE06 at those structures), and two by over 75%. ", "lab_check": "Nothing that this method gives for defects in this film has been checked against measurements. Against six measured amorphous oxides with Sn or Mg, HSE06's gaps were on average 31% too narrow, and HISS's and DD-PBE0's 12 and 15% off (root mean squares). What follows is of the same method in oxides of In, Ga and Zn alone. We found no measured barrier or rate that is known to be this defect's, so these values are unchecked. Models of films' anneals and transistors' drift that were built on like calculations have missed their tests against measurements.", "cell": {"atoms": "In40 Ga10 Sn10 O95", "side_Å": 12.5, "film's_density_g/cm³": 6.61}, "site": "cell 3, site 118 (In2Ga2), an O that was chosen at random, apart from its cell's others", "charges": [{"charge": "+2", "start": {"vacant_O_site_in_the_perfect_film,_which_isn't_the_chosen_one": {"its_metals_(and_how_many_O_each_has)": "Ga at 1.94 Å (4 O), Ga at 2.03 Å (6 O), Ga at 2.08 Å (5 O), In at 2.28 Å (6 O)", "Bader_charge_e": -1.31, "electron's_potential_energy_over_the_mean_at_O_eV": -0.54}}, "search": "25 relaxations at neighbouring places, 38 NEBs and 36 saddles", "hops": [{"hop": "the vacancy moves", "saddles_on_the_way": 1, "film's_change": {"furthest_move": "O by 1.54 Å", "move_over_0.5_Å": "1 O and 1 In", "bonds_broken": "1 In–O", "bonds_made": "1 In–O and 1 Ga–O"}, "saddle": {"its_unstable_mode_moves_most": "O", "moving_O's_metals": "Sn at 1.97 Å (6 O), In at 2.05 Å (5 O)", "atoms_within_3.5_Å_of_the_moving_O_xyz": "O 0.00 0.00 0.00; Sn -0.07 -1.49 1.29; In 0.67 0.65 -1.82; O -0.43 -1.04 -2.54; O 1.35 2.37 0.73; Ga 1.80 1.08 1.91; O 0.79 -0.22 2.72; O -2.39 -1.06 1.53; In -3.01 -0.22 -0.36; O 1.90 -2.19 1.02; O -1.05 -2.98 0.23; O -2.77 1.73 0.05", "imaginary_wavenumber_cm⁻¹": 111}, "end": {"metals_about_the_emptied_site": "In2Sn"}, "end_over_the_start_eV": {"r²SCAN": 0.0, "HSE06": 0.01, "DD-PBE0": 0.02, "HISS": 0.09, "HSE06, relaxed": 0.01}, "barrier_eV": {"r²SCAN": 0.32, "HSE06": 0.36, "DD-PBE0": 0.36, "HISS": 0.42, "HSE06, relaxed": 0.35}, "barrier's_range_across_methods": {"eV": 0.1, "percent_of_their_mean": 28}, "zero-point_change_eV": -0.02, "rates": {"100 °C": {"prefactor_THz": 8.2, "log10_of_the_rate_per_second": {"r²SCAN": 8.6, "HSE06": 8.1, "DD-PBE0": 8.0, "HISS": 7.2, "HSE06, relaxed": 8.2}, "range_in_decades": 1.4}, "250 °C": {"prefactor_THz": 7.8, "log10_of_the_rate_per_second": {"r²SCAN": 9.8, "HSE06": 9.4, "DD-PBE0": 9.4, "HISS": 8.8, "HSE06, relaxed": 9.5}, "range_in_decades": 1.0}, "400 °C": {"prefactor_THz": 7.6, "log10_of_the_rate_per_second": {"r²SCAN": 10.5, "HSE06": 10.2, "DD-PBE0": 10.2, "HISS": 9.7, "HSE06, relaxed": 10.3}, "range_in_decades": 0.8}}}, {"hop": "the vacancy moves", "saddles_on_the_way": 1, "film's_change": {"furthest_move": "O by 2.28 Å", "move_over_0.5_Å": "7 O, 1 In and 1 Ga", "bonds_broken": "4 In–O and 2 Ga–O", "bonds_made": "5 In–O, 2 Ga–O and 2 Sn–O"}, "saddle": {"its_unstable_mode_moves_most": "O", "moving_O's_metals": "Ga at 1.82 Å (4 O), In at 2.21 Å (6 O), In at 2.22 Å (6 O)", "atoms_within_3.5_Å_of_the_moving_O_xyz": "O 0.00 0.00 0.00; Ga -0.98 0.57 -1.42; In 1.66 -1.45 -0.11; In 0.28 0.85 2.03; Ga 1.74 1.66 -0.80; Ga -1.66 -1.87 1.06; O 0.43 1.60 -2.21; O 1.63 -0.91 2.04; O 1.19 2.42 0.85; O 0.06 -2.72 0.92; O 2.88 0.35 -0.18; O -1.82 -2.19 -0.75; O -1.05 -0.93 2.59; O -1.96 2.09 -0.88; O -1.78 -0.23 -2.86; O 0.83 -2.96 -1.63", "imaginary_wavenumber_cm⁻¹": 55}, "end": {"metals_about_the_emptied_site": "In2Ga2"}, "end_over_the_start_eV": {"r²SCAN": 0.82, "HSE06": 1.04, "DD-PBE0": 1.04, "HISS": 1.3, "HSE06, relaxed": 1.03}, "barrier_eV": {"r²SCAN": 0.98, "HSE06": 1.24, "DD-PBE0": 1.25, "HISS": 1.57, "HSE06, relaxed": 1.26}, "barrier's_range_across_methods": {"eV": 0.59, "percent_of_their_mean": 46}, "zero-point_change_eV": -0.1, "rates": {"100 °C": {"prefactor_THz": 310.0, "log10_of_the_rate_per_second": {"r²SCAN": 1.2, "HSE06": -2.3, "DD-PBE0": -2.4, "HISS": -6.7, "HSE06, relaxed": -2.6}, "range_in_decades": 7.9}, "250 °C": {"prefactor_THz": 220.0, "log10_of_the_rate_per_second": {"r²SCAN": 4.9, "HSE06": 2.4, "DD-PBE0": 2.3, "HISS": -0.8, "HSE06, relaxed": 2.2}, "range_in_decades": 5.6}, "400 °C": {"prefactor_THz": 190.0, "log10_of_the_rate_per_second": {"r²SCAN": 6.9, "HSE06": 5.0, "DD-PBE0": 4.9, "HISS": 2.5, "HSE06, relaxed": 4.8}, "range_in_decades": 4.4}}}]}, {"charge": "0", "start": {"vacant_O_site_in_the_perfect_film": {"its_metals_(and_how_many_O_each_has)": "Ga at 2.02 Å (5 O), Ga at 2.12 Å (5 O), In at 2.17 Å (6 O), In at 2.17 Å (5 O)", "Bader_charge_e": -1.31, "electron's_potential_energy_over_the_mean_at_O_eV": -0.57}, "trapped_electrons": {"of_the_highest_filled_level": "In with 4 O has 20% (and gains 0.60 e), In with 4 O has 17% (and gains 0.46 e)", "closest_of_those_metals": "In–In at 2.89 Å, against 3.61 in the perfect film"}}, "search": "15 relaxations at neighbouring places, 13 NEBs and 15 saddles", "ionising": "It can give electrons to the conduction band. In r²SCAN the lowest such way found has its top 0.34 eV over the start. That is only an upper bound, and has no rate, since the band lies well over its true edge at this k-point.", "hops": "None with a converged saddle and its electrons trapped all the way was found within about 3.5 eV, which doesn't show that there is none.", "notes": ["The search went on past any minimum in which its electrons stayed on the same two metals, or in the same lone pair of a Sn, Sb or Ge, and counted that as its own site."]}], "note_on_the_runs": "A run of rough relaxations has up to four, with the time of all and the steps of the longest.", "run_times": ["rough r²SCAN relaxations of a search, in our DFT code, 12 runs (154 atoms): 179 to 697 s each on 4 vCPUs (AMD EPYC, Intel Xeon).", "rough r²SCAN bands, with their saddles and descents, in our DFT code, 51 runs (154 atoms): 207 to 2,828 s each on 4 vCPUs (AMD EPYC, Intel Xeon).", "r²SCAN saddle search and single point, in our DFT code, 3 runs (154 atoms): 201 to 550 s each on 8 vCPUs (AMD EPYC, Intel Xeon).", "single points in HSE06, DD-PBE0, HISS, with the search for lower states, in our DFT code, 4 runs (154 atoms): 37 to 55 s each on one H100.", "HSE06 saddle search and single point, in our DFT code, 2 runs (154 atoms): 33 to 35 s each on one H100.", "r²SCAN relaxation and single point, in our DFT code, 2 runs (154 atoms): 358 to 612 s each on 8 vCPUs (Intel Xeon).", "HSE06 relaxation and single point, in our DFT code, 2 runs (154 atoms): 20 to 39 s each on one H100.", "the whole cell's rough r²SCAN force constants, by finite differences, in our DFT code, 3 runs (154 atoms): 159 to 186 s each on one H100."]}